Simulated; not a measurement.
{"formula": "Li2AgP4O12", "space_group": "P-1", "property": "band gap", "method": {"name": "HSE06, without phonons or spin–orbit coupling", "program": "dft", "known_error": "We have no test on such magnets, and in our tests on 44 magnetic insulators of 3d metals HSE06 missed the measured gap by 0.7 eV on average."}, "notes": ["Whether the gap is direct is judged in the zone of the magnetic cell, which is twice as large as the crystal's primitive cell and folds its bands.", "The remaining notes are on the crystal's structure and ground state.", "r²SCAN can choose the wrong magnetic order, or give one to a crystal that really has none."], "values": {"band_gap_eV": 2.47, "gap_type": "indirect", "least_direct_gap_eV": 2.51, "sizes_of_the_largest_moments_within_atomic_spheres_μB": {"Ag": 0.56}}, "structure": {"cell": {"a": 5.177, "b": 7.131, "c": 7.178, "alpha": 107.04, "beta": 94.04, "gamma": 108.88}, "sites": [["Li", "2i", 0.3449, 0.2833, 0.44], ["Ag", "1a", 0, 0, 0], ["P", "2i", 0.1418, 0.5805, 0.7734], ["P", "2i", 0.335, 0.7898, 0.2039], ["O", "2i", 0.0406, 0.6499, 0.2327], ["O", "2i", 0.0406, 0.2898, 0.2157], ["O", "2i", 0.304, 0.9953, 0.2086], ["O", "2i", 0.3024, 0.5571, 0.612], ["O", "2i", 0.3523, 0.6677, 0.9805], ["O", "2i", 0.4276, 0.1963, 0.6617]], "relaxed_in": "r²SCAN", "starting_structure": "a guess, made by putting other elements into another crystal's structure, and relaxing or resizing it with learned potentials"}, "ground_state": {"method": "r²SCAN", "program": "dft", "energy_above_hull_meV_per_atom": 0, "band_gap_eV": 1.05, "magnetic_order": "antiferromagnetic"}, "run_times": {"this_property": ["HSE06 single point with band energies (38 atoms, 18 k-points, bands at 7 k-points, spin-polarised): 1.7 min on 16 vCPUs (Intel Xeon)."]}}